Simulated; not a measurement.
{"formula": "KAsP2S6", "space_group": "P2_1", "property": "orbital make-up of the electronic states", "method": {"name": "r²SCAN+rVV10, with Löwdin's projections of the states", "program": "our DFT code", "known_error": "In our tests on 61 crystals, our DFT code and VASP agreed within 0.05 eV on a centre and 1 point on a share nine times in ten, but another choice of orbitals often changes a share by 10 to 60% of itself, and typically moves a centre by 0.1 eV, or by 0.3 for an early metal's d and 0.7 for a metal's p."}, "notes": ["Our DFT code projects the states on free atoms' orbitals, made orthogonal by Löwdin's method, and our own script averages over energy, so counts and shares are approximate.", "A shell's centre is the mean energy of the middle 80% of its filled states, over all its element's atoms, and its marks are the means around their 10% and 90% points. Its count includes its share of the bonds, so a formally empty shell has one too.", "Energies are from the valence-band top, and states are counted down to −17 eV. A shell may have gaps between its marks, so its centre is a mean and needn't be a level. Weight in a distant band can pull a mark far out, and the centre too.", "The shares of the highest filled and the lowest empty state are means over any states that are degenerate with them. Those within 0.3 eV can differ, since a flatter band nearby can outweigh that state.", "The rest of the states lies in shells that aren't named, such as most elements' outer s, or in no orbital, as between the atoms. Most metals' empty p shells aren't projected on, so their neighbours' counts and shares take in part of that weight.", "The remaining notes are on the crystal's structure and ground state.", "The gap in r²SCAN+rVV10 is typically 20 to 30% too narrow, by our tests."], "structure": {"cell": {"a": 6.462, "b": 7.776, "c": 9.672, "beta": 92.86}, "sites": [["K", "2a", 0.1819, 0, 0.0127], ["As", "2a", 0.3536, 0.3284, 0.4839], ["P", "2a", 0.1849, 0.705, 0.3288], ["P", "2a", 0.2993, 0.494, 0.1953], ["S", "2a", 0.0816, 0.2898, 0.7536], ["S", "2a", 0.0945, 0.3068, 0.2226], ["S", "2a", 0.1702, 0.5827, 0.521], ["S", "2a", 0.3418, 0.5872, 0.0101], ["S", "2a", 0.396, 0.9067, 0.3382], ["S", "2a", 0.4344, 0.9336, 0.6834]], "relaxed_in": "r²SCAN+rVV10", "starting_structure": "a guess, made by putting other elements into another crystal's structure, and relaxing or resizing it with learned potentials"}, "values": {"filled_shells": {"K 3p": {"electrons_per_atom": 6.0, "centre_eV": -12.35, "lower_mark_eV": -12.6, "upper_mark_eV": -12.1}, "As 4s": {"electrons_per_atom": 1.9, "centre_eV": -9.81, "lower_mark_eV": -14.6, "upper_mark_eV": -2.1}, "As 4p": {"electrons_per_atom": 2.6, "centre_eV": null, "lower_mark_eV": null, "upper_mark_eV": -1.4}, "P 3p": {"electrons_per_atom": 2.9, "centre_eV": null, "lower_mark_eV": null, "upper_mark_eV": -2.3}, "S 3p": {"electrons_per_atom": 4.5, "centre_eV": -2.15, "lower_mark_eV": -6.2, "upper_mark_eV": -0.3}}, "shares_within_0.3_eV_of_the_valence_band_top_percent": {"S 3p": 91, "P 3p": 3, "As 4p": 1, "As 4s": 1, "the rest": 4}, "shares_within_0.3_eV_of_the_conduction_band_bottom_percent": {"As 4p": 38, "S 3p": 32, "P 3p": 10, "As 4s": 1, "the rest": 19}, "shares_of_the_highest_filled_state_percent": {"S 3p": 90, "P 3p": 4, "As 4p": 1, "the rest": 4}, "shares_of_the_lowest_empty_state_percent": {"As 4p": 35, "S 3p": 28, "P 3p": 15, "As 4s": 1, "the rest": 21}}, "ground_state": {"method": "r²SCAN+rVV10", "program": "our DFT code", "energy_above_hull_meV_per_atom": 0, "magnetic_order": "none"}, "notes_on_the_results": {"notes": ["Part of As 4p lies far down, among the s bands, which pull its lower mark down to −11.5 eV, and can pull its centre too, which comes out at −4.25 eV, so neither is given as a value.", "Part of P 3p lies far down, among the s bands, which pull its lower mark down to −13.2 eV, and can pull its centre too, which comes out at −6.80 eV, so neither is given as a value.", "The highest energy at which K 3p holds most of the states is −12.03 eV, with no empty range between that and the next filled states."]}, "run_times": {"this_property": ["Our DFT code, r²SCAN+rVV10 single point with density of states (20 atoms, 48 k-points, 378-point k-mesh for the density of states): 2.5 min on 16 vCPUs (Intel Xeon)."]}}